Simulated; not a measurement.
{"material": "Pnma Ni₂Ge(001) on Cmcm Ta₃N₅(001)", "family": "metals on semiconductors and insulators", "design": {"substrate": "Ta3N5", "film": "Ni2Ge", "fit": 1}, "method": "One abrupt interface between two stoichiometric slabs in vacuum, at 0 K, with the film strained to the substrate. Indices are on the axes of each space group's standard setting. Each crystal was relaxed beforehand in r²SCAN+rVV10 in VASP. The learned potential PET-MAD ranked its faces and endings, and with D3 chose the arrangement, and but for magnetic metals and some other magnets set the film's thinning and inner displacements and each slab's far face, which DFT holds as they are. r²SCAN+rVV10 in our DFT code (PAW, 480 eV, dipole correction) relaxed up to 6 Å on each side of the interface, and the same atoms of each slab alone, for up to three pairs of endings. The values are those of the pair with the highest work of separation less the cost of its two cuts, which is the potential's less what the bare slabs gain in DFT. Band edges are those of the unstrained bulk crystals in HSE06, plus any spin–orbit shift from r²SCAN in VASP, lined up by the atoms' potentials in each slab's middle, and followed to the interface along any field there.", "check_against_measurements": {"summary": "The barriers were compared with published measurements on 249 pairs, whatever face was measured and with a pair's two barriers related by its measured gap, and were 0.45 eV off for electrons and 0.53 for holes (root mean square), with the largest misses on wide gaps. Their differences between two substrates under one metal beat predicting none, though for electrons only narrowly without the gaps of over 5 eV, but those between two metals on one substrate didn't: they were 0.44 eV off against 0.38, though 70% of those measured at 0.2 eV or more had the right sign. The works were compared with those of 62 pairs, mostly from liquid drops on ceramics or glass and then raised by 28% (the median by which the solid metals' calculated surface energies exceed their liquids' measured surface tensions), and were 0.76 J/m² too high on average, most of all on nitrides, SiC and diamond, and their differences were worse than predicting none (1.04 against 0.54 J/m²). The dipole is unchecked. Where two metals' barriers were calculated to differ by 0.65 eV or more, the measured difference was typically a third of that, so a ranking of metals is the calculation's, and may not hold in real contacts. The 25 electron barriers that were calculated at 0.6 eV or less, with 1.5 eV or more for holes, were 0.5 eV too low on average. About a fifth of the library was added after this comparison: most of its magnets, ordered alloys and semimetals, every crystal of over 24 atoms, and those with Pr, Nd or a noble gas. Eleven electron barriers with those metals, seven of them Cr's, were then 0.77 eV off, or 0.43 without Cr on BN, which was 2.2 eV too low. Three more were stopped unfinished.", "properties": {"electron barrier": {"bar": "missed, with an error in a change of substrate of 0.63 eV, against a bar of 0.40 and 1.31 for predicting no change", "least_change_taken_as_resolved": "0.65 eV"}, "hole barrier": {"bar": "missed, with an error in a change of substrate of 0.80 eV, against a bar of 0.40 and 1.71 for predicting no change", "least_change_taken_as_resolved": "0.8 eV"}}, "failed": {"a barrier's change between two metals on one substrate": "an error of 0.44 eV, against a bar of 0.40 and 0.38 for predicting no change", "work of separation": "an error in a change of 1.04 J/m², against a bar of 0.45 and 0.54 for predicting no change"}}, "known_limit": "Against measurements of liquid metals on crystals with a gap, this method's works of separation did worse than predicting no change. They are those of ideal, clean faces, and can be many times the measured ones, above all on diamond, SiC and nitrides. Our DFT code often warns that a k-mesh, which is shifted off Γ, lacks the crystal's symmetry. For 107 bulk crystals with that warning, the HSE06 gaps were within 0.1 eV of VASP's. Its effect on the slabs is untested.", "warnings": ["Nothing tests how far the two crystals would react in time, or whether this interface could be grown. Other faces, endings or oxygen contents can give very different values."], "substrate": {"formula": "Ta3N5", "space_group": "Cmcm", "lattice_lengths_A": [3.874, 10.24, 10.272], "face": "(001)", "cells_in_the_ending": 1, "outer_planes_before_relaxing": "TaN, N at 0.6 Å, TaN at 2.0 Å", "on_the_relaxed_bare_face": "each element's outermost atom lies at a depth of 0.0 Å for N and 0.2 Å for Ta", "hse06_gap_eV": 2.24, "r2scan_rvv10_gap_without_spin_orbit_coupling_eV": 1.58, "spin_orbit_coupling_included": true, "bare_ionisation_energy_eV": 5.39, "bare_electron_affinity_eV": 3.15}, "film": {"formula": "Ni2Ge", "space_group": "Pnma", "lattice_lengths_A": [5.055, 3.787, 7.165], "face": "(001)", "cells_in_the_ending": 1, "outer_planes_before_relaxing": "Ni, Ni at 0.6 Å, Ge at 1.3 Å, Ni at 1.7 Å", "on_the_relaxed_bare_face": "each element's outermost atom lies at a depth of 0.0 Å for Ni and 0.6 Å for Ge", "note": "The lattice lengths are the unstrained crystal's, and the bare levels the strained film's.", "bare_work_function_eV": 4.83}, "fit": "2 cells of Ni₂Ge(001) on 2 of Ta₃N₅(001), with [010] along [100], in 39.7 Å² and 128 atoms; the film is strained by +2.3% and +1.3% in the plane and −1.4% along its normal", "values": {"electron_barrier_eV": 0.36, "hole_barrier_eV": 1.87, "work_of_separation_J_per_m2": 2.82, "shortest_distance_across_A": 1.92, "interface_dipole_eV": 1.32}, "standard_errors": {}, "definitions": {"electron_barrier_eV": "The substrate's conduction edge less the Fermi level.", "hole_barrier_eV": "The Fermi level less the substrate's valence edge.", "work_of_separation_J_per_m2": "The energy to part the interface into two relaxed slabs, with the film still strained.", "shortest_distance_across_A": "The shortest distance between an atom of the substrate and one of the film.", "interface_dipole_eV": "How far joining raises the film's levels against the substrate's, from where a common vacuum level puts them."}, "search": ["the learned potential PET-MAD, with D3's dispersion, relaxed 48 placings of 3 pairs of endings, and has a work of separation of 2.82 J/m² for this one", "Ta₃N₅ ends, before relaxing and in one cell of its face, in TaN, N at 0.6 Å, TaN at 2.0 Å", "Ni₂Ge ends, before relaxing and in one cell of its face, in Ni, Ni at 0.6 Å, Ge at 1.3 Å, Ni at 1.7 Å"], "other_endings": ["in the same DFT with Ni₂Ge ending in Ni, Ge at 0.4 Å, Ni at 1.1 Å, Ni at 1.7 Å, which ranks 0.74 J/m² behind: electron barrier 1.03 eV, hole barrier 1.20 eV, dipole +0.44 eV and work of separation 2.08 J/m², with a bare work function of 4.63 eV for Ni₂Ge and Ni–N nearest across (its joined cell's furthest atom, of Ni, moved 0.40 Å)", "in the same DFT with Ni₂Ge ending in Ge, Ni at 0.4 Å, Ni at 1.2 Å, Ge at 1.6 Å, which ranks 0.96 J/m² behind: electron barrier 0.09 eV, hole barrier 2.15 eV, dipole +1.62 eV and work of separation 1.86 J/m², with a bare work function of 4.86 eV for Ni₂Ge and Ni–N nearest across (its joined cell's furthest atom, of Ni, moved 0.46 Å; less sure, for charge in r²SCAN's own bands)"], "bonding": "shortest distance across 1.92 Å (Ni–N, the film's atom first); contacts within 1.17 times their covalent radii and 0.7 Å of both atoms' shortest: Ni–N 15.1 per nm² at 1.92–1.98 Å, Ni–Ta 10.1 per nm² at 2.53–3.00 Å, Ge–Ta 5.0 per nm² at 2.89–2.90 Å", "structure": {"cell_A": [[3.874, 0.0, 0.0], [0.0, 10.24, 0.0], [0.0, 0.0, 53.76]], "symbols": "Ta N N Ta N N N Ta Ta N N Ta N N N Ta Ta N N Ta N N N Ta Ta N N Ta N N N Ta Ta N N Ta N N N Ta Ta N N Ta N N N Ta Ta N N Ta N N N Ta Ta N N Ta N N N Ta Ta N N Ta N N N Ta Ta N N Ta N N N Ta Ge Ni Ni Ge Ni Ni Ge Ni Ni Ge Ni Ni Ge Ni Ni Ge Ni Ni Ge Ni Ni Ge Ni Ni Ge Ni Ni Ge Ni Ni Ge Ni Ni Ge Ni Ni Ge Ni Ni Ge Ni Ni Ge Ni Ni Ge Ni Ni", "substrate_atoms": 80, "positions_from_the_learned_potential_A": [[3.87, 1.46, 7.7], [1.93, 2.02, 7.44], [1.94, 4.82, 8.16], [1.94, 3.24, 9.26], [3.87, 2.51, 9.37], [1.94, 4.66, 10.77], [1.94, 1.99, 11.17], [0.0, 1.38, 11.37], [1.94, 3.75, 12.58], [0.0, 3.16, 12.72], [0.0, 0.48, 13.19], [0.0, 2.02, 14.54], [1.94, 2.69, 14.54], [0.0, 0.48, 15.88], [0.0, 3.16, 16.35], [1.94, 3.75, 16.49], [3.87, 1.37, 17.72], [1.94, 1.96, 17.86], [1.94, 4.64, 18.33], [1.94, 3.1, 19.67], [0.0, 2.43, 19.67], [1.94, 4.64, 21.02], [1.94, 1.96, 21.48], [3.87, 1.37, 21.62], [1.94, 3.75, 22.86], [0.0, 3.16, 23.0], [0.0, 0.48, 23.46], [0.0, 2.02, 24.81], [1.94, 2.69, 24.81], [0.0, 0.48, 26.15], [0.0, 3.16, 26.62], [1.94, 3.75, 26.76], [3.82, 1.38, 27.97], [1.87, 1.98, 28.17], [1.88, 4.65, 28.59], [1.76, 3.18, 29.98], [3.7, 2.45, 29.98], [2.04, 4.74, 31.19], [1.64, 2.1, 31.88], [3.58, 1.4, 31.76], [1.93, 6.58, 7.7], [3.87, 7.14, 7.44], [3.87, 9.94, 8.16], [3.87, 8.36, 9.26], [1.94, 7.63, 9.37], [0.0, 9.78, 10.77], [3.87, 7.11, 11.17], [1.94, 6.5, 11.37], [0.0, 8.87, 12.58], [1.94, 8.28, 12.72], [1.94, 5.6, 13.19], [1.94, 7.14, 14.54], [0.0, 7.81, 14.54], [1.94, 5.6, 15.88], [1.94, 8.28, 16.35], [0.0, 8.87, 16.49], [1.94, 6.49, 17.72], [0.0, 7.08, 17.86], [3.87, 9.76, 18.33], [3.87, 8.22, 19.67], [1.94, 7.55, 19.67], [3.87, 9.76, 21.02], [0.0, 7.08, 21.48], [1.94, 6.49, 21.62], [0.0, 8.87, 22.86], [1.94, 8.28, 23.0], [1.94, 5.6, 23.46], [1.94, 7.14, 24.81], [0.0, 7.81, 24.81], [1.94, 5.6, 26.15], [1.94, 8.28, 26.62], [0.0, 8.87, 26.76], [2.0, 6.5, 27.97], [0.07, 7.1, 28.17], [0.07, 9.77, 28.59], [0.18, 8.31, 29.98], [2.11, 7.57, 29.98], [3.77, 9.86, 31.19], [0.29, 7.22, 31.88], [2.23, 6.52, 31.76], [2.9, 7.95, 46.32], [2.9, 5.5, 45.87], [0.97, 7.17, 45.19], [0.97, 4.77, 44.88], [2.9, 8.73, 44.03], [2.91, 6.2, 43.49], [0.97, 7.49, 42.85], [0.97, 4.73, 42.5], [2.9, 8.08, 41.61], [2.9, 5.28, 41.25], [0.97, 6.6, 40.6], [0.97, 4.04, 39.97], [2.9, 7.84, 39.32], [2.9, 5.52, 38.93], [0.95, 7.28, 38.1], [0.95, 4.92, 37.73], [2.92, 8.72, 37.01], [2.7, 6.16, 36.48], [0.74, 7.47, 35.77], [0.76, 4.65, 35.43], [2.57, 7.86, 34.44], [2.66, 5.14, 34.26], [0.55, 6.44, 33.64], [1.44, 3.82, 32.81], [2.9, 2.83, 46.32], [2.9, 0.38, 45.87], [0.97, 2.05, 45.19], [0.97, 9.89, 44.88], [2.9, 3.61, 44.03], [2.91, 1.08, 43.49], [0.97, 2.37, 42.85], [0.97, 9.85, 42.5], [2.9, 2.96, 41.61], [2.9, 0.16, 41.25], [0.97, 1.48, 40.6], [0.97, 9.16, 39.97], [2.9, 2.72, 39.32], [2.9, 0.4, 38.93], [0.98, 2.16, 38.1], [0.99, 10.04, 37.73], [2.89, 3.6, 37.01], [3.11, 1.04, 36.48], [1.2, 2.35, 35.77], [1.17, 9.77, 35.42], [3.24, 2.75, 34.44], [3.14, 0.01, 34.26], [1.39, 1.33, 33.64], [0.49, 8.94, 32.81]], "relaxed_positions_A": [[3.87, 1.46, 7.7], [1.93, 2.02, 7.44], [1.94, 4.82, 8.16], [1.94, 3.24, 9.26], [3.87, 2.51, 9.37], [1.94, 4.66, 10.77], [1.94, 1.99, 11.17], [0.0, 1.38, 11.37], [1.94, 3.75, 12.58], [0.0, 3.16, 12.72], [0.0, 0.48, 13.19], [0.0, 2.02, 14.54], [1.94, 2.69, 14.54], [0.0, 0.48, 15.88], [0.0, 3.16, 16.35], [1.94, 3.75, 16.49], [3.87, 1.37, 17.72], [1.94, 1.96, 17.86], [1.94, 4.64, 18.33], [1.94, 3.1, 19.67], [0.0, 2.43, 19.67], [1.94, 4.64, 21.02], [1.94, 1.96, 21.48], [3.87, 1.37, 21.62], [1.94, 3.75, 22.86], [0.0, 3.16, 23.0], [0.0, 0.48, 23.46], [0.0, 2.02, 24.81], [1.94, 2.69, 24.81], [0.0, 0.48, 26.15], [0.0, 3.16, 26.62], [1.94, 3.75, 26.76], [3.83, 1.38, 27.98], [1.88, 1.97, 28.14], [1.9, 4.65, 28.59], [1.8, 3.18, 29.99], [3.73, 2.44, 29.96], [2.02, 4.73, 31.2], [1.67, 2.08, 31.88], [3.6, 1.39, 31.77], [1.93, 6.58, 7.7], [3.87, 7.14, 7.44], [3.87, 9.94, 8.16], [3.87, 8.36, 9.26], [1.94, 7.63, 9.37], [0.0, 9.78, 10.77], [3.87, 7.11, 11.17], [1.94, 6.5, 11.37], [0.0, 8.87, 12.58], [1.94, 8.28, 12.72], [1.94, 5.6, 13.19], [1.94, 7.14, 14.54], [0.0, 7.81, 14.54], [1.94, 5.6, 15.88], [1.94, 8.28, 16.35], [0.0, 8.87, 16.49], [1.94, 6.49, 17.72], [0.0, 7.08, 17.86], [3.87, 9.76, 18.33], [3.87, 8.22, 19.67], [1.94, 7.55, 19.67], [3.87, 9.76, 21.02], [0.0, 7.08, 21.48], [1.94, 6.49, 21.62], [0.0, 8.87, 22.86], [1.94, 8.28, 23.0], [1.94, 5.6, 23.46], [1.94, 7.14, 24.81], [0.0, 7.81, 24.81], [1.94, 5.6, 26.15], [1.94, 8.28, 26.62], [0.0, 8.87, 26.76], [1.98, 6.5, 27.98], [0.06, 7.09, 28.14], [0.03, 9.77, 28.59], [0.13, 8.3, 29.99], [2.08, 7.56, 29.96], [3.79, 9.85, 31.2], [0.26, 7.2, 31.88], [2.21, 6.51, 31.77], [2.9, 7.95, 46.33], [2.9, 5.5, 45.88], [0.97, 7.17, 45.2], [0.97, 4.77, 44.89], [2.9, 8.73, 44.04], [2.91, 6.2, 43.5], [0.97, 7.49, 42.86], [0.97, 4.73, 42.51], [2.9, 8.08, 41.62], [2.9, 5.28, 41.26], [0.97, 6.6, 40.61], [0.97, 4.04, 39.98], [2.9, 7.84, 39.32], [2.9, 5.52, 38.94], [0.95, 7.29, 38.1], [0.95, 4.93, 37.74], [2.92, 8.74, 37.05], [2.71, 6.18, 36.46], [0.74, 7.49, 35.79], [0.77, 4.68, 35.44], [2.54, 7.88, 34.42], [2.68, 5.13, 34.28], [0.52, 6.49, 33.65], [1.48, 3.83, 32.81], [2.9, 2.83, 46.33], [2.9, 0.38, 45.88], [0.97, 2.05, 45.2], [0.97, 9.89, 44.89], [2.9, 3.61, 44.04], [2.91, 1.08, 43.5], [0.97, 2.37, 42.86], [0.97, 9.85, 42.51], [2.9, 2.96, 41.62], [2.9, 0.16, 41.26], [0.97, 1.48, 40.61], [0.97, 9.16, 39.98], [2.9, 2.72, 39.32], [2.9, 0.4, 38.94], [0.98, 2.17, 38.1], [0.98, 10.05, 37.74], [2.89, 3.62, 37.05], [3.1, 1.06, 36.46], [1.2, 2.37, 35.79], [1.16, 9.8, 35.44], [3.27, 2.76, 34.42], [3.13, 0.01, 34.28], [1.42, 1.37, 33.65], [0.46, 8.95, 32.81]], "largest_force_eV_per_A": 0.075}, "run_times": ["structure search with the learned potential PET-MAD and D3 (128 atoms): 349 s on 16 vCPUs (AMD EPYC).", "r²SCAN+rVV10 potentials and edges of a bulk crystal in our DFT code (16 atoms): 6 s on 16 vCPUs (AMD EPYC).", "HSE06 band edges of a bulk crystal in our DFT code (16 atoms): 13 s on 16 vCPUs (AMD EPYC).", "r²SCAN+rVV10 relaxation of a slab in our DFT code, 7 runs (48 to 128 atoms): 68 to 638 s each on 16 vCPUs (AMD EPYC).", "r²SCAN+rVV10 single point of a slab in our DFT code, 7 runs (48 to 128 atoms): 55 to 1,040 s each on 16 vCPUs (AMD EPYC, Intel Xeon)."]}